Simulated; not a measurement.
{"material": "Pnma Ca₂Sn(100) on I-42d SiO₂(001)", "family": "junctions of semiconductors and insulators", "design": {"substrate": "SiO2 I-42d", "film": "Ca2Sn", "fit": 1}, "method": "One abrupt interface between two stoichiometric slabs in vacuum, at 0 K, with the film strained to the substrate. Indices are on the axes of each space group's standard setting. Each crystal was relaxed beforehand in r²SCAN+rVV10 in VASP. The learned potential PET-MAD ranked its faces and endings, and with D3 chose the arrangement, and but for magnetic metals and some other magnets set the film's thinning and inner displacements and each slab's far face, which DFT holds as they are. r²SCAN+rVV10 in our DFT code (PAW, 480 eV, dipole correction) relaxed up to 6 Å on each side of the interface, and the same atoms of each slab alone, for up to three pairs of endings. The values are those of the pair with the highest work of separation less the cost of its two cuts, which is the potential's less what the bare slabs gain in DFT. That pair's bare substrate is then looked up in a table, made once beforehand, of the slabs that this library's calculations relaxed for the same cut of that face. The lowest in the same cell and on the same k-mesh is taken, unless one on another mesh, or in a smaller cell that tiles this one, is clearly lower. Any with more paired anions is passed over. The table's slab is run as it stands, in this cell and on this k-mesh, and here it's 0.73 J/m² lower than the search's own. So the work of separation, the substrate's bare levels and the dipole are that slab's. The bare film is the search's own, and may not be its lowest. The field that carries the joined cell's band edges to the interface is still fitted with the search's own slab. Band edges are those of the unstrained bulk crystals in HSE06, plus any spin–orbit shift, lined up by the atoms' potentials in each slab's middle, and followed to the interface along any field there. The spin–orbit shifts of Ca₂Sn are from r²SCAN in VASP. For Ca₂Sn, VASP's first run ended with a residual of over 0.02 in its density, so the shifts are a second's, which left the kinetic energy's density unmixed.", "check_against_measurements": {"summary": "The valence offsets were compared with published measurements on 103 pairs, whatever face was measured, and the conduction offsets on 40, many of them derived from measured gaps. They were 0.91 and 0.93 eV off (root mean square). Half of the valence offsets were within 0.38 eV, but 19 missed by over 1 eV, and the worst by 3.9 eV. Sorted afterwards, those with a face that is said to be made neutral by a partly filled plane, or with a warning of a field, did no better than predicting no change, and those with a gap of over 6 eV were about 1.2 eV off. The work and the dipole are unchecked. About a fifth of the library was added after this comparison: most of its magnets, ordered alloys and semimetals, every crystal of over 24 atoms, and those with Pr, Nd or a noble gas.", "properties": {"valence offset": {"bar": "missed, with a mean error in a change of 0.92 eV, against a bar of 0.35 and 1.76 for predicting no change", "least_change_taken_as_resolved": "0.95 eV"}, "conduction offset": {"bar": "missed, with a mean error in a change of 0.70 eV, against a bar of 0.35 and 1.42 for predicting no change", "least_change_taken_as_resolved": "0.95 eV"}}}, "known_limit": "Our DFT code often warns that a k-mesh, which is shifted off Γ, lacks the crystal's symmetry. For 107 bulk crystals with that warning, the HSE06 gaps were within 0.1 eV of VASP's. Its effect on the slabs is untested.", "warnings": ["Nothing tests how far the two crystals would react in time, or whether this interface could be grown. Other faces, endings or oxygen contents can give very different values."], "caution": "Some of these results are doubtful; see the notes after them.", "substrate": {"formula": "SiO2", "space_group": "I-42d", "lattice_lengths_A": [4.886, 4.886, 7.298], "face": "(001)", "cells_in_the_ending": 1, "outer_planes_before_relaxing": "O, Si at 0.9 Å, O₂ at 1.8 Å, Si at 2.7 Å (the cut goes through a plane of O₂, and leaves it partly filled, with O)", "on_the_relaxed_bare_face": "each element's outermost atom lies at a depth of 0.0 Å for O and 1.1 Å for Si", "hse06_gap_eV": 7.83, "r2scan_rvv10_gap_without_spin_orbit_coupling_eV": 6.53, "spin_orbit_coupling_included": false, "bare_ionisation_energy_eV": 9.82, "bare_electron_affinity_eV": 1.99}, "film": {"formula": "Ca2Sn", "space_group": "Pnma", "lattice_lengths_A": [7.907, 5.04, 9.531], "face": "(100)", "cells_in_the_ending": 1, "outer_planes_before_relaxing": "Ca, Ca at 1.1 Å, Sn₂ at 1.8 Å, Ca at 2.5 Å", "on_the_relaxed_bare_face": "each element's outermost atom lies at a depth of 0.0 Å for Ca and 1.2 Å for Sn", "note": "The lattice lengths are the unstrained crystal's, and the bare levels the strained film's.", "hse06_gap_eV": 0.38, "r2scan_rvv10_gap_without_spin_orbit_coupling_eV": 0.31, "spin_orbit_coupling_included": true, "bare_ionisation_energy_eV": 2.39, "bare_electron_affinity_eV": 2.01}, "fit": "1 cell of Ca₂Sn(100) on 2 of SiO₂(001), with [010] along [100], in 47.7 Å² and 96 atoms; the film is strained by +2.5% and −3.1% in the plane and +0.4% along its normal", "values": {"valence_offset_eV": 6.98, "conduction_offset_eV": -0.47, "work_of_separation_J_per_m2": 1.33, "shortest_distance_across_A": 2.23, "interface_dipole_eV": -0.46, "alignment": "straddling (type I), with the lower conduction edge in Ca₂Sn and the higher valence edge in Ca₂Sn"}, "standard_errors": {}, "definitions": {"valence_offset_eV": "The film's valence edge less the substrate's.", "conduction_offset_eV": "The film's conduction edge less the substrate's.", "work_of_separation_J_per_m2": "The energy to part the interface into two relaxed slabs, with the film still strained.", "shortest_distance_across_A": "The shortest distance between an atom of the substrate and one of the film.", "interface_dipole_eV": "How far joining raises the film's levels against the substrate's, from where a common vacuum level puts them."}, "search": ["the learned potential PET-MAD, with D3's dispersion, relaxed 32 placings, and has a work of separation of 2.71 J/m² for this one, against its own bare slabs", "SiO₂ ends, before relaxing and in one cell of its face, in O, Si at 0.9 Å, O₂ at 1.8 Å, Si at 2.7 Å (the cut goes through a plane of O₂, and leaves it partly filled, with O)", "Ca₂Sn ends, before relaxing and in one cell of its face, in Ca, Ca at 1.1 Å, Sn₂ at 1.8 Å, Ca at 2.5 Å"], "other_endings": [], "bonding": "shortest distance across 2.23 Å (Ca–O, the film's atom first); contacts within 1.17 times their covalent radii and 0.7 Å of both atoms' shortest: Ca–O 16.8 per nm² at 2.23–2.78 Å, Sn–Si 4.2 per nm² at 2.49–2.67 Å", "structure": {"cell_A": [[4.886, 0.0, 0.0], [0.0, 9.771, 0.0], [0.0, 0.0, 53.76]], "symbols": "O Si O O Si O O Si O O Si O O Si O O Si O O Si O O Si O O Si O O Si O O Si O O Si O O Si O O Si O O Si O O Si O O Si O O Si O O Si O O Si O Ca Ca Sn Sn Ca Ca Ca Ca Sn Sn Ca Ca Ca Ca Sn Sn Ca Ca Ca Ca Sn Sn Ca Ca Ca Ca Sn Sn Ca Ca Ca Ca Sn Sn Ca Ca", "substrate_atoms": 60, "positions_from_the_learned_potential_A": [[2.18, 3.16, 6.68], [2.69, 4.27, 7.57], [4.2, 4.53, 7.98], [1.79, 0.42, 8.43], [0.33, 0.2, 9.11], [4.63, 1.56, 9.72], [0.55, 4.0, 10.28], [0.06, 2.61, 10.92], [1.2, 1.95, 11.85], [3.63, 2.93, 11.78], [2.44, 2.44, 12.75], [1.92, 3.66, 13.66], [2.97, 1.22, 13.66], [2.44, 4.89, 14.57], [3.66, 4.36, 15.49], [1.22, 0.53, 15.49], [0.0, 0.0, 16.4], [4.36, 1.22, 17.31], [0.53, 3.66, 17.31], [0.0, 2.44, 18.22], [1.21, 1.87, 19.13], [3.65, 3.06, 19.07], [2.4, 2.59, 19.94], [1.71, 3.88, 20.64], [3.03, 1.54, 21.01], [2.0, 4.88, 21.86], [3.14, 4.19, 22.8], [1.54, 0.67, 22.94], [0.36, 9.58, 23.81], [0.23, 3.12, 24.15], [2.18, 8.05, 6.68], [2.69, 9.16, 7.57], [4.2, 9.41, 7.98], [1.79, 5.3, 8.43], [0.33, 5.08, 9.11], [4.63, 6.45, 9.72], [0.55, 8.88, 10.28], [0.06, 7.49, 10.92], [1.2, 6.84, 11.85], [3.63, 7.82, 11.78], [2.44, 7.33, 12.75], [1.92, 8.55, 13.66], [2.97, 6.11, 13.66], [2.44, 9.77, 14.57], [3.66, 9.24, 15.49], [1.22, 5.41, 15.49], [0.0, 4.89, 16.4], [4.36, 6.11, 17.31], [0.53, 8.55, 17.31], [0.0, 7.33, 18.22], [1.2, 6.88, 19.22], [3.69, 7.76, 19.23], [2.41, 7.42, 20.12], [2.07, 8.76, 20.99], [2.67, 6.3, 21.32], [2.66, 0.24, 21.84], [3.94, 9.45, 22.68], [0.67, 5.3, 22.67], [4.51, 4.55, 23.78], [0.83, 8.02, 23.87], [0.38, 4.86, 47.08], [0.38, 1.0, 46.61], [2.83, 3.01, 45.92], [0.39, 7.83, 45.56], [2.83, 6.1, 44.81], [2.83, 9.74, 43.95], [0.39, 3.53, 43.47], [0.39, 7.3, 42.39], [2.83, 5.48, 41.67], [0.39, 0.6, 41.66], [2.83, 2.4, 40.92], [2.83, 8.41, 39.88], [0.39, 4.8, 39.49], [0.38, 1.05, 38.44], [2.83, 2.85, 37.7], [0.39, 7.74, 37.7], [2.83, 5.94, 36.95], [2.83, 9.69, 35.91], [0.39, 3.53, 35.52], [0.39, 7.29, 34.47], [2.83, 5.48, 33.73], [0.39, 0.6, 33.73], [2.83, 2.4, 32.99], [2.83, 8.41, 31.94], [0.39, 4.8, 31.55], [0.38, 1.05, 30.51], [2.83, 2.85, 29.76], [0.39, 7.74, 29.77], [2.88, 5.92, 28.99], [2.66, 9.62, 28.09], [0.34, 3.44, 27.42], [0.61, 7.36, 26.11], [3.14, 5.41, 25.89], [4.81, 0.64, 26.13], [2.33, 2.41, 24.46], [2.99, 7.42, 23.47]], "relaxed_positions_A": [[2.18, 3.16, 6.68], [2.69, 4.27, 7.57], [4.2, 4.53, 7.98], [1.79, 0.42, 8.43], [0.33, 0.2, 9.11], [4.63, 1.56, 9.72], [0.55, 4.0, 10.28], [0.06, 2.61, 10.92], [1.2, 1.95, 11.85], [3.63, 2.93, 11.78], [2.44, 2.44, 12.75], [1.92, 3.66, 13.66], [2.97, 1.22, 13.66], [2.44, 4.89, 14.57], [3.66, 4.36, 15.49], [1.22, 0.53, 15.49], [0.0, 0.0, 16.4], [4.36, 1.22, 17.31], [0.53, 3.66, 17.31], [0.0, 2.44, 18.22], [1.22, 1.88, 19.12], [3.64, 3.05, 19.04], [2.39, 2.61, 19.96], [1.7, 3.93, 20.59], [3.01, 1.56, 21.02], [1.97, 4.91, 21.84], [3.1, 4.2, 22.74], [1.57, 0.6, 22.95], [0.35, 9.56, 23.81], [0.3, 3.08, 23.87], [2.18, 8.05, 6.68], [2.69, 9.16, 7.57], [4.2, 9.41, 7.98], [1.79, 5.3, 8.43], [0.33, 5.08, 9.11], [4.63, 6.45, 9.72], [0.55, 8.88, 10.28], [0.06, 7.49, 10.92], [1.2, 6.84, 11.85], [3.63, 7.82, 11.78], [2.44, 7.33, 12.75], [1.92, 8.55, 13.66], [2.97, 6.11, 13.66], [2.44, 9.77, 14.57], [3.66, 9.24, 15.49], [1.22, 5.41, 15.49], [0.0, 4.89, 16.4], [4.36, 6.11, 17.31], [0.53, 8.55, 17.31], [0.0, 7.33, 18.22], [1.23, 6.88, 19.18], [3.69, 7.76, 19.21], [2.4, 7.44, 20.12], [2.05, 8.82, 20.89], [2.65, 6.34, 21.31], [2.67, 0.22, 21.84], [3.98, 9.39, 22.59], [0.61, 5.35, 22.61], [4.5, 4.5, 23.7], [0.81, 7.99, 23.91], [0.41, 4.86, 47.1], [0.41, 1.01, 46.62], [2.86, 3.01, 45.94], [0.42, 7.84, 45.58], [2.86, 6.11, 44.82], [2.86, 9.74, 43.96], [0.42, 3.54, 43.49], [0.42, 7.31, 42.41], [2.86, 5.48, 41.69], [0.42, 0.6, 41.68], [2.86, 2.4, 40.94], [2.86, 8.42, 39.9], [0.42, 4.81, 39.5], [0.41, 1.05, 38.46], [2.86, 2.86, 37.71], [0.41, 7.74, 37.72], [2.86, 5.94, 36.97], [2.86, 9.7, 35.93], [0.41, 3.53, 35.53], [0.42, 7.29, 34.49], [2.86, 5.48, 33.75], [0.42, 0.6, 33.75], [2.86, 2.4, 33.0], [2.86, 8.42, 31.96], [0.42, 4.81, 31.57], [0.41, 1.05, 30.53], [2.86, 2.86, 29.78], [0.41, 7.74, 29.78], [2.92, 5.94, 28.99], [2.64, 9.69, 28.09], [0.35, 3.43, 27.53], [0.6, 7.33, 26.2], [3.17, 5.28, 25.88], [4.79, 0.64, 26.11], [2.32, 2.37, 24.5], [3.0, 7.41, 23.58]], "largest_force_eV_per_A": 0.037}, "notes_on_the_results": {"warnings": ["SiO₂'s bare levels, and so the dipole, are those of its partly filled plane, and may be far from a real surface's. So may the line-up, where the crystals hardly bond.", "Alone, the slab of SiO₂ has rearranged, moving an atom of O by 2.5 Å. Its bare levels are that slab's, and the work is measured against it.", "The method joins the film to the table's slab again only where under 0.5 J/m² of work is left, so this joined cell is the search's own, and may not be the lowest. A lower one would have a higher work, and could have another line-up and dipole.", "The comparison with measurements had each search's own bare slabs and joined cell, so it doesn't test a work that is found this way."]}, "run_times": ["structure search with the learned potential PET-MAD and D3 (96 atoms): 338 s on 16 vCPUs (AMD EPYC).", "r²SCAN+rVV10 potentials and edges of a bulk crystal in our DFT code, 2 runs (6 to 12 atoms): 6 to 7 s each on 16 vCPUs (AMD EPYC).", "HSE06 band edges of a bulk crystal in our DFT code, 2 runs (6 to 12 atoms): 8 to 13 s each on 16 vCPUs (AMD EPYC).", "r²SCAN+rVV10 relaxation of a slab in our DFT code, 3 runs (36 to 96 atoms): 69 to 416 s each on 16 vCPUs (Intel Xeon).", "r²SCAN+rVV10 single point of a slab in our DFT code, 3 runs (36 to 96 atoms): 20 to 74 s each on 16 vCPUs (Intel Xeon).", "r²SCAN+rVV10 single point of the table's slab in our DFT code (60 atoms): 19 s on 16 vCPUs (AMD EPYC).", "HSE06 band edges of SiO₂, at listed points and over the zone, in our DFT code (6 atoms): 9 s on 16 vCPUs (AMD EPYC).", "HSE06 band edges of Ca₂Sn, at listed points and over the zone, in our DFT code (12 atoms): 15 s on 16 vCPUs (AMD EPYC)."]}